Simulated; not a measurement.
{"material": "I4/mmm Ba₂PbO₄(001) on P-3m1 BaMg₂P₂(10-11)", "family": "junctions of semiconductors and insulators", "design": {"substrate": "BaMg2P2", "film": "Ba2PbO4", "fit": 1}, "method": "One abrupt interface between two stoichiometric slabs in vacuum, at 0 K, with the film strained to the substrate. Indices are on the axes of each space group's standard setting. Each crystal was relaxed beforehand in r²SCAN+rVV10 in VASP. The learned potential PET-MAD ranked its faces and endings, and with D3 chose the arrangement, and but for magnetic metals and some other magnets set the film's thinning and inner displacements and each slab's far face, which DFT holds as they are. r²SCAN+rVV10 in our DFT code (PAW, 480 eV, dipole correction) relaxed up to 6 Å on each side of the interface, and the same atoms of each slab alone, for up to three pairs of endings. The values are those of the pair with the highest work of separation less the cost of its two cuts, which is the potential's less what the bare slabs gain in DFT. Band edges are those of the unstrained bulk crystals in HSE06, plus any spin–orbit shift from r²SCAN in VASP, lined up by the atoms' potentials in each slab's middle, and followed to the interface along any field there.", "check_against_measurements": {"summary": "The valence offsets were compared with published measurements on 103 pairs, whatever face was measured, and the conduction offsets on 40, many of them derived from measured gaps. They were 0.91 and 0.93 eV off (root mean square). Half of the valence offsets were within 0.38 eV, but 19 missed by over 1 eV, and the worst by 3.9 eV. Sorted afterwards, those with a face that is said to be made neutral by a partly filled plane, or with a warning of a field, did no better than predicting no change, and those with a gap of over 6 eV were about 1.2 eV off. The work and the dipole are unchecked. About a fifth of the library was added after this comparison: most of its magnets, ordered alloys and semimetals, every crystal of over 24 atoms, and those with Pr, Nd or a noble gas.", "properties": {"valence offset": {"bar": "missed, with a mean error in a change of 0.92 eV, against a bar of 0.35 and 1.76 for predicting no change", "least_change_taken_as_resolved": "0.95 eV"}, "conduction offset": {"bar": "missed, with a mean error in a change of 0.70 eV, against a bar of 0.35 and 1.42 for predicting no change", "least_change_taken_as_resolved": "0.95 eV"}}}, "known_limit": "Our DFT code often warns that a k-mesh, which is shifted off Γ, lacks the crystal's symmetry. For 107 bulk crystals with that warning, the HSE06 gaps were within 0.1 eV of VASP's. Its effect on the slabs is untested.", "warnings": ["Nothing tests how far the two crystals would react in time, or whether this interface could be grown. Other faces, endings or oxygen contents can give very different values."], "caution": "Some of these results are doubtful; see the notes after them.", "substrate": {"formula": "BaMg2P2", "space_group": "P-3m1", "lattice_lengths_A": [4.35, 4.35, 7.578], "face": "(10-11)", "cells_in_the_ending": 1, "outer_planes_before_relaxing": "Mg, BaP at 0.9 Å, P at 1.2 Å, Mg at 2.0 Å", "on_the_relaxed_bare_face": "each element's outermost atom lies at a depth of 0.0 Å for Mg, 0.4 Å for P and 0.5 Å for Ba", "hse06_gap_eV": 1.76, "r2scan_rvv10_gap_without_spin_orbit_coupling_eV": 1.44, "spin_orbit_coupling_included": true, "bare_ionisation_energy_eV": 4.0, "bare_electron_affinity_eV": 2.24}, "film": {"formula": "Ba2PbO4", "space_group": "I4/mmm", "lattice_lengths_A": [4.31, 4.31, 13.245], "face": "(001)", "cells_in_the_ending": 1, "outer_planes_before_relaxing": "BaO, PbO₂ at 2.2 Å", "on_the_relaxed_bare_face": "each element's outermost atom lies at a depth of 0.0 Å for O, 0.2 Å for Ba and 2.1 Å for Pb", "note": "The lattice lengths are the unstrained crystal's, and the bare levels the strained film's.", "hse06_gap_eV": 2.41, "r2scan_rvv10_gap_without_spin_orbit_coupling_eV": 1.74, "spin_orbit_coupling_included": true, "bare_ionisation_energy_eV": 4.84, "bare_electron_affinity_eV": 2.43}, "fit": "4 cells of Ba₂PbO₄(001) on 2 of BaMg₂P₂(10-11), with [010] along [1-210], in 73.6 Å² and 154 atoms; the film is strained by +0.9% and −1.8% in the plane and +0.6% along its normal", "values": {"valence_offset_eV": -2.29, "conduction_offset_eV": -1.63, "work_of_separation_J_per_m2": 1.15, "shortest_distance_across_A": 1.98, "interface_dipole_eV": -1.44, "alignment": "staggered (type II), with the lower conduction edge in Ba₂PbO₄ and the higher valence edge in BaMg₂P₂"}, "standard_errors": {"valence_offset_eV": 0.2, "conduction_offset_eV": 0.2, "interface_dipole_eV": 0.2}, "definitions": {"valence_offset_eV": "The film's valence edge less the substrate's.", "conduction_offset_eV": "The film's conduction edge less the substrate's.", "work_of_separation_J_per_m2": "The energy to part the interface into two relaxed slabs, with the film still strained.", "shortest_distance_across_A": "The shortest distance between an atom of the substrate and one of the film.", "interface_dipole_eV": "How far joining raises the film's levels against the substrate's, from where a common vacuum level puts them.", "standard_errors": "Rough allowances for tied endings, a field in a slab, charge in r²SCAN's bands or a semimetal's gap on the k-mesh. They aren't statistical, and leave out the method's own error."}, "search": ["the learned potential PET-MAD, with D3's dispersion, relaxed 32 placings, and has a work of separation of 1.30 J/m² for this one", "BaMg₂P₂ ends, before relaxing and in one cell of its face, in Mg, BaP at 0.9 Å, P at 1.2 Å, Mg at 2.0 Å", "Ba₂PbO₄ ends, before relaxing and in one cell of its face, in BaO, PbO₂ at 2.2 Å"], "other_endings": [], "bonding": "shortest distance across 1.98 Å (O–Mg, the film's atom first); contacts within 1.17 times their covalent radii and 0.7 Å of both atoms' shortest: O–Mg 2.7 per nm² at 1.98 Å, O–Ba 2.7 per nm² at 2.71 Å, Ba–P 5.4 per nm² at 3.18–3.38 Å", "structure": {"cell_A": [[4.35, 0.0, 0.0], [0.0, 16.926, 0.0], [0.0, 0.0, 56.0]], "symbols": "Mg P Ba P Mg Mg P Ba P Mg Mg P Ba P Mg Mg P Ba P Mg Mg P Ba P Mg Mg P Ba P Mg Mg P Ba P Mg Mg P Ba P Mg Mg P Ba P Mg Mg P Ba P Mg Mg P Ba P Mg Mg P Ba P Mg Mg P Ba P Mg Mg P Ba P Mg O Ba Pb O O Ba O O Ba Pb O O Ba O O Ba Pb O O Ba O O Ba Pb O O Ba O O Ba Pb O O Ba O O Ba Pb O O Ba O O Ba Pb O O Ba O O Ba Pb O O Ba O O Ba Pb O O Ba O O Ba Pb O O Ba O O Ba Pb O O Ba O O Ba Pb O O Ba O", "substrate_atoms": 70, "positions_from_the_learned_potential_A": [[0.0, 3.19, 7.35], [2.18, 4.41, 7.75], [0.0, 6.9, 7.86], [0.0, 0.82, 8.2], [2.18, 1.99, 9.02], [2.17, 4.85, 10.33], [4.35, 6.1, 11.09], [4.35, 0.07, 11.34], [2.17, 2.53, 11.55], [0.0, 3.76, 12.3], [4.35, 6.54, 13.72], [2.17, 7.78, 14.51], [2.17, 1.76, 14.7], [4.35, 4.2, 14.88], [2.17, 5.43, 15.67], [2.17, 8.22, 17.09], [2.17, 0.99, 17.88], [4.35, 3.43, 18.07], [2.17, 5.87, 18.26], [0.0, 7.11, 19.04], [2.17, 1.43, 20.47], [0.0, 2.67, 21.25], [2.17, 5.11, 21.44], [4.35, 7.55, 21.63], [0.0, 0.33, 22.42], [4.35, 3.11, 23.84], [2.16, 4.34, 24.57], [0.0, 6.8, 24.86], [4.29, 0.76, 24.99], [2.1, 1.98, 25.77], [2.01, 4.79, 27.13], [4.26, 5.96, 27.98], [4.03, 0.02, 28.46], [1.81, 2.46, 28.27], [3.9, 3.66, 29.11], [2.18, 11.65, 7.35], [0.0, 12.87, 7.75], [2.18, 15.36, 7.86], [2.18, 9.28, 8.2], [0.0, 10.45, 9.02], [0.0, 13.31, 10.33], [2.17, 14.56, 11.09], [2.17, 8.53, 11.34], [4.35, 10.99, 11.55], [2.17, 12.22, 12.3], [2.17, 15.0, 13.72], [0.0, 16.24, 14.51], [4.35, 10.22, 14.7], [2.17, 12.66, 14.88], [0.0, 13.9, 15.67], [4.35, 16.68, 17.09], [0.0, 9.45, 17.88], [2.17, 11.9, 18.07], [4.35, 14.34, 18.26], [2.17, 15.58, 19.04], [4.35, 9.89, 20.47], [2.17, 11.13, 21.25], [4.35, 13.57, 21.44], [2.17, 16.01, 21.63], [2.17, 8.79, 22.42], [2.17, 11.57, 23.84], [0.01, 12.81, 24.57], [2.17, 15.26, 24.86], [2.23, 9.23, 24.99], [0.08, 10.44, 25.77], [0.16, 13.26, 27.13], [2.26, 14.43, 27.98], [2.5, 8.48, 28.46], [0.36, 10.93, 28.27], [2.61, 12.12, 29.11], [3.26, 16.64, 48.65], [1.09, 14.52, 48.44], [3.26, 12.4, 46.51], [1.08, 12.4, 46.53], [3.25, 14.52, 46.52], [1.08, 14.51, 44.58], [3.26, 12.41, 44.35], [1.09, 14.52, 42.04], [3.26, 12.4, 41.81], [1.09, 14.52, 39.87], [3.26, 14.52, 39.87], [1.09, 12.4, 39.87], [3.26, 16.63, 37.94], [1.09, 14.52, 37.7], [3.35, 16.47, 35.34], [1.07, 14.53, 35.2], [3.37, 16.62, 33.17], [1.2, 16.6, 33.17], [3.22, 14.51, 32.81], [1.07, 14.48, 31.2], [2.87, 12.18, 31.04], [3.26, 12.4, 48.65], [1.09, 10.28, 48.44], [3.26, 8.17, 46.51], [1.08, 8.17, 46.53], [3.25, 10.29, 46.52], [1.08, 10.28, 44.58], [3.26, 8.18, 44.35], [1.09, 10.28, 42.04], [3.26, 8.17, 41.81], [1.09, 10.28, 39.87], [3.26, 10.28, 39.87], [1.09, 8.17, 39.87], [3.26, 12.4, 37.94], [1.09, 10.28, 37.7], [3.13, 12.58, 35.38], [1.01, 10.27, 35.19], [3.11, 12.42, 33.23], [0.93, 12.42, 33.2], [3.17, 10.29, 33.45], [0.78, 10.31, 31.41], [2.98, 8.4, 31.0], [3.26, 8.17, 48.65], [1.09, 6.05, 48.44], [3.26, 3.94, 46.51], [1.08, 3.93, 46.53], [3.25, 6.06, 46.52], [1.08, 6.05, 44.58], [3.26, 3.94, 44.35], [1.09, 6.05, 42.04], [3.26, 3.94, 41.81], [1.09, 6.05, 39.87], [3.26, 6.05, 39.87], [1.09, 3.94, 39.87], [3.26, 8.17, 37.94], [1.09, 6.05, 37.7], [3.16, 8.01, 35.34], [1.1, 6.06, 35.19], [3.14, 8.15, 33.18], [0.97, 8.13, 33.17], [3.29, 6.05, 32.82], [1.09, 6.03, 31.2], [3.65, 3.72, 31.04], [3.26, 3.94, 48.65], [1.09, 1.82, 48.44], [3.26, 16.63, 46.51], [1.08, 16.63, 46.53], [3.25, 1.82, 46.52], [1.08, 1.82, 44.58], [3.26, 16.64, 44.35], [1.09, 1.82, 42.04], [3.26, 16.63, 41.81], [1.09, 1.82, 39.87], [3.26, 1.82, 39.87], [1.09, 16.63, 39.87], [3.26, 3.94, 37.94], [1.09, 1.82, 37.7], [3.39, 4.12, 35.38], [1.16, 1.8, 35.19], [3.41, 3.96, 33.23], [1.24, 3.95, 33.2], [3.35, 1.83, 33.45], [1.38, 1.84, 31.41], [3.54, 16.87, 31.0]], "relaxed_positions_A": [[0.0, 3.19, 7.35], [2.18, 4.41, 7.75], [0.0, 6.9, 7.86], [0.0, 0.82, 8.2], [2.18, 1.99, 9.02], [2.17, 4.85, 10.33], [4.35, 6.1, 11.09], [4.35, 0.07, 11.34], [2.17, 2.53, 11.55], [0.0, 3.76, 12.3], [4.35, 6.54, 13.72], [2.17, 7.78, 14.51], [2.17, 1.76, 14.7], [4.35, 4.2, 14.88], [2.17, 5.43, 15.67], [2.17, 8.22, 17.09], [2.17, 0.99, 17.88], [4.35, 3.43, 18.07], [2.17, 5.87, 18.26], [0.0, 7.11, 19.04], [2.17, 1.43, 20.47], [0.0, 2.67, 21.25], [2.17, 5.11, 21.44], [4.35, 7.55, 21.63], [0.0, 0.33, 22.42], [4.35, 3.11, 23.84], [2.16, 4.35, 24.6], [0.0, 6.8, 24.84], [4.29, 0.76, 25.03], [2.1, 1.99, 25.77], [2.02, 4.81, 27.15], [4.28, 6.0, 28.03], [4.06, 0.03, 28.37], [1.84, 2.47, 28.31], [3.93, 3.69, 29.1], [2.18, 11.65, 7.35], [0.0, 12.87, 7.75], [2.18, 15.36, 7.86], [2.18, 9.28, 8.2], [0.0, 10.45, 9.02], [0.0, 13.31, 10.33], [2.17, 14.56, 11.09], [2.17, 8.53, 11.34], [4.35, 10.99, 11.55], [2.17, 12.22, 12.3], [2.17, 15.0, 13.72], [0.0, 16.24, 14.51], [4.35, 10.22, 14.7], [2.17, 12.66, 14.88], [0.0, 13.9, 15.67], [4.35, 16.68, 17.09], [0.0, 9.45, 17.88], [2.17, 11.9, 18.07], [4.35, 14.34, 18.26], [2.17, 15.58, 19.04], [4.35, 9.89, 20.47], [2.17, 11.13, 21.25], [4.35, 13.57, 21.44], [2.17, 16.01, 21.63], [2.17, 8.79, 22.42], [2.17, 11.57, 23.84], [0.01, 12.81, 24.6], [2.17, 15.27, 24.84], [2.23, 9.22, 25.03], [0.08, 10.46, 25.77], [0.15, 13.27, 27.15], [2.24, 14.47, 28.03], [2.46, 8.5, 28.37], [0.33, 10.93, 28.31], [2.59, 12.15, 29.1], [3.25, 16.64, 48.63], [1.08, 14.52, 48.42], [3.26, 12.41, 46.5], [1.08, 12.4, 46.51], [3.24, 14.52, 46.5], [1.08, 14.52, 44.56], [3.26, 12.41, 44.34], [1.08, 14.52, 42.03], [3.26, 12.4, 41.79], [1.08, 14.52, 39.86], [3.26, 14.52, 39.86], [1.08, 12.4, 39.86], [3.26, 16.64, 37.92], [1.08, 14.52, 37.69], [3.36, 16.5, 35.35], [1.07, 14.53, 35.14], [3.38, 16.63, 33.18], [1.2, 16.61, 33.21], [3.21, 14.51, 32.92], [1.05, 14.51, 31.19], [2.87, 12.22, 31.06], [3.25, 12.41, 48.63], [1.08, 10.29, 48.42], [3.26, 8.18, 46.5], [1.08, 8.17, 46.51], [3.24, 10.29, 46.5], [1.08, 10.29, 44.56], [3.26, 8.18, 44.34], [1.08, 10.29, 42.03], [3.26, 8.17, 41.79], [1.08, 10.29, 39.86], [3.26, 10.29, 39.86], [1.08, 8.17, 39.86], [3.26, 12.4, 37.92], [1.08, 10.29, 37.69], [3.11, 12.55, 35.38], [1.0, 10.27, 35.15], [3.1, 12.42, 33.22], [0.92, 12.42, 33.22], [3.17, 10.3, 33.43], [0.79, 10.29, 31.39], [2.97, 8.38, 31.03], [3.25, 8.18, 48.63], [1.08, 6.06, 48.42], [3.26, 3.94, 46.5], [1.08, 3.94, 46.51], [3.24, 6.06, 46.5], [1.08, 6.05, 44.56], [3.26, 3.95, 44.34], [1.08, 6.06, 42.03], [3.26, 3.94, 41.79], [1.08, 6.06, 39.86], [3.26, 6.06, 39.86], [1.08, 3.94, 39.86], [3.26, 8.17, 37.92], [1.08, 6.06, 37.69], [3.16, 8.04, 35.35], [1.1, 6.07, 35.14], [3.14, 8.16, 33.18], [0.97, 8.15, 33.21], [3.31, 6.05, 32.92], [1.11, 6.04, 31.19], [3.64, 3.75, 31.06], [3.25, 3.95, 48.63], [1.08, 1.82, 48.42], [3.26, 16.64, 46.5], [1.08, 16.63, 46.51], [3.24, 1.83, 46.5], [1.08, 1.82, 44.56], [3.26, 16.64, 44.34], [1.08, 1.83, 42.03], [3.26, 16.64, 41.79], [1.08, 1.83, 39.86], [3.26, 1.83, 39.86], [1.08, 16.64, 39.86], [3.26, 3.94, 37.92], [1.08, 1.83, 37.69], [3.41, 4.09, 35.38], [1.17, 1.81, 35.15], [3.42, 3.95, 33.22], [1.25, 3.95, 33.22], [3.35, 1.83, 33.43], [1.38, 1.83, 31.39], [3.54, 16.84, 31.03]], "largest_force_eV_per_A": 0.028}, "notes_on_the_results": {"warnings": ["In r²SCAN's narrower gaps the two crystals' bands overlap, so charge that passes between them may make the offsets too small."]}, "run_times": ["structure search with the learned potential PET-MAD and D3 (154 atoms): 216 s on 16 vCPUs (AMD EPYC).", "r²SCAN+rVV10 potentials and edges of a bulk crystal in our DFT code, 2 runs (5 to 7 atoms): 4 to 9 s each on 16 vCPUs (AMD EPYC, Intel Xeon).", "HSE06 band edges of a bulk crystal in our DFT code, 2 runs (5 to 7 atoms): 8 to 12 s each on 16 vCPUs (AMD EPYC, Intel Xeon).", "r²SCAN+rVV10 relaxation of a slab in our DFT code, 3 runs (70 to 154 atoms): 61 to 691 s each on 16 vCPUs (Intel Xeon).", "r²SCAN+rVV10 single point of a slab in our DFT code, 3 runs (70 to 154 atoms): 63 to 298 s each on 16 vCPUs (Intel Xeon)."]}